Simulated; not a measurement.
{"formula": "Ca3LaPt8", "space_group": "R3m", "property": "orbital make-up of the electronic states", "method": {"name": "r²SCAN, with Löwdin's projections of the states", "program": "our DFT code", "known_error": "In our tests on 61 crystals, our DFT code and VASP agreed within 0.05 eV on a centre and 1 point on a share nine times in ten, but another choice of orbitals often changes a share by 10 to 60% of itself, and typically moves a centre by 0.1 eV, or by 0.3 for an early metal's d and 0.7 for a metal's p."}, "notes": ["Our DFT code projects the states on free atoms' orbitals, made orthogonal by Löwdin's method, and our own script averages over energy, so counts and shares are approximate.", "A shell's centre is the mean energy of the middle 80% of its filled states, over all its element's atoms, and its marks are the means around their 10% and 90% points. Its count includes its share of the bonds, so a formally empty shell has one too.", "Energies are from the Fermi level, and states are counted down to −12 eV, or −17 for La 5d. A shell may have gaps between its marks, so its centre is a mean and needn't be a level. Weight in a distant band can pull a mark far out, and the centre too.", "Densities of states are of both spins, and are converged to about 5%, except beside narrow peaks and in dips. Those at the Fermi level are averaged over about 0.1 eV, so beside a steep edge they take in its tail.", "The rest of the states lies in shells that aren't named, such as most elements' outer s, or in no orbital, as between the atoms. Most metals' empty p shells aren't projected on, so their neighbours' counts and shares take in part of that weight.", "The empty d shell of Ca is projected on for the shares, and not for the counts.", "The d shells of Ca and La are wide enough to take in part of the neighbours' states, so their weight in the filled states and at the Fermi level can be too high.", "The f shell of La is empty in the free atom, so its count is mixed in from other states, and its weight in the filled states and at the Fermi level depends much on the projection.", "These states are calculated without spin–orbit coupling, which would split Pt 5d."], "values": {"filled_shells": {"La 5d": {"electrons_per_atom": 2.4, "centre_eV": -3.29, "lower_mark_eV": -5.8, "upper_mark_eV": -0.4}, "La 4f": {"electrons_per_atom": 0.2, "centre_eV": -2.58, "lower_mark_eV": -4.9, "upper_mark_eV": -0.4}, "Pt 5d": {"electrons_per_atom": 9.1, "centre_eV": -3.4, "lower_mark_eV": -5.4, "upper_mark_eV": -1.4}}, "states_at_the_fermi_level_per_eV_per_atom": 0.83, "mean_states_per_eV_per_atom_in_ranges_from_the_fermi_level": {"−1.5 to 0 eV": 0.55, "−0.3 to 0 eV": 0.68, "0 to 0.3 eV": 0.62, "0 to 1.5 eV": 0.45}, "shares_at_the_fermi_level_percent": {"Pt 5d": 50, "Ca 3d": 11, "La 5d": 10, "La 4f": 1, "the rest": 29}, "states_at_the_fermi_level_per_eV_per_atom_of_its_element": {"Ca 3d": 0.36, "La 5d": 0.95, "La 4f": 0.098, "Pt 5d": 0.62}}, "structure": {"cell": {"a": 5.443, "c": 26.678}, "sites": [["Ca", "3a", 0, 0, 0], ["Ca", "3a", 0, 0, 0.1229], ["Ca", "3a", 0, 0, 0.4937], ["La", "3a", 0, 0, 0.6207], ["Pt", "3a", 0, 0, 0.3095], ["Pt", "3a", 0, 0, 0.8089], ["Pt", "9b", 0.1663, 0.8337, 0.3929], ["Pt", "9b", 0.1664, 0.8336, 0.8918]], "relaxed_in": "r²SCAN", "starting_structure": "a guess, made by putting other elements into another crystal's structure, and relaxing or resizing it with learned potentials"}, "ground_state": {"method": "r²SCAN", "program": "our DFT code", "energy_above_hull_meV_per_atom": 3, "magnetic_order": "none"}, "notes_on_the_results": {"notes": ["Within 1.5 eV of the Fermi level the density of states, per eV and atom and averaged over about 0.1 eV, is highest (1.17) at −1.45 eV. Within 1.5 eV of the Fermi level it is lowest (0.27) at +0.50 eV."]}, "run_times": {"this_property": ["Our DFT code, r²SCAN single point with density of states, 2 runs (12 atoms, 8×8×8 k-mesh, 14×14×14 k-mesh for the density of states): 80 to 90 s each on 16 vCPUs (AMD EPYC).", "Of these, the runs added for the analysis of the shells (methods run: r²SCAN) used 24 vCPU-minutes.", "Of these, the runs added for the analysis of the Fermi level (methods run: r²SCAN) used 21 vCPU-minutes.", "A calculation may also rest on runs that weren't added for it."]}}